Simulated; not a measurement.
{"reaction": "MoO2Cl2 + Si2H6 → MoO(SiH3O)(SiH3)Cl2", "what": "Addition in the gas: the Si–SiH3 bond of Si2H6 adds across Mo=O, with SiH3 going to Mo.", "about": "One reaction of two uncharged molecules in the gas. The first is a precursor for atomic layer or chemical vapour deposition, a fragment of one or the product of its earlier exchanges, and the other a co-reactant, etchant, by-product or radical that it may meet. Such reactions run where doses overlap, and are only analogues of those on a surface. The reaction was listed by rule, so the same pair may react faster in another way, and its molecules may never have been made. Each is taken as a monomer, though some, such as BH3 and many of Al's, dimerise. Formulas show which atoms are joined, and no multiple bonds.", "method": {"program": "PySCF 2.15.1, in Gaussian basis sets with density fitting. Elements beyond Kr have scalar-relativistic core potentials, and lighter ones no relativity.", "search": "The learned potential OrbMol-v2 searched each molecule's shapes, conformers and spins. It sought the path from random guesses with the bonds half made, and by drawing the free molecules together, and followed each saddle down on both sides. Isomers of one complex are taken to interconvert freely.", "structures": "The lowest few forms of each molecule and the lowest path's saddles were relaxed in ωB97X-D3(BJ), in def2-TZVP with def2-SVP on C and H. So were that path's intermediates, and the reactants' complex and the deepest one where the potential binds them by over 34 kJ/mol, in one whole spin. That functional also gave the harmonic vibrations (by finite differences), the dipoles, the Mayer bond orders and the Hirshfeld charges, whose free atoms are spherical, spin-restricted Hartree–Fock ones.", "energies": "Single points on those structures in def2-TZVPD, with no counterpoise correction. ωB97M-V is the main method, and each molecule has the spin that is lowest in it. Open shells are unrestricted, and so is a singlet saddle, pair's complex or molecule with a partly filled d shell, where ωB97X-D3(BJ) finds that lower. Those states were tested for stability only in that functional, from which the others start. The d⁰ molecules of Cr, Ru and Os were tested too, unless a doubt says otherwise, but are taken as open shells only where all four functionals prefer that by 8 kJ/mol or more, since exact exchange favours it. Other singlet molecules are restricted and untested. r²SCAN has no exact exchange, and usually puts barriers too low. Spin–orbit coupling is left out, but for the levels of free O, OH and halogen atoms, which are from separate first-order PBE0 runs in our DFT code.", "CCSD(T)": "On restricted Hartree–Fock orbitals with a frozen core, in def2-TZVPP, plus MP2's change on going to def2-QZVPP. It isn't extrapolated to a complete basis. Transition metals' outer s and p shells, and the d shells of Ga to Br and In to I, are correlated in these valence bases with no counterpoise correction, which overbinds their saddles and complexes (by up to 26 kJ/mol, or 39%, in a few tests in MP2).", "thermal_terms": "Ideal gases at 1 bar, of rigid rotors with unscaled harmonic vibrations, each in one conformer. The entropy of modes under about 100 cm⁻¹ is damped by Grimme's formula. All the methods share these terms.", "rates": "Transition-state theory from the free reactants over each saddle, with Eckart's tunnelling. That is in series with their meeting, as hard spheres 5 Å across, and with the products' parting, by detailed balance with such a meeting (or for a single product, with its falling apart at kT/h). They're forward rates, in the limit of high pressure, with any complex in a steady state. An error of 10 kJ/mol changes one eightfold at 300 °C. The shared entropies' error can be tenfold too, and isn't in the spread."}, "known_errors": ["Against measurements on small molecules, ωB97M-V missed three of our five marks. Its reaction enthalpies are off by 7 kJ/mol on average (8%) in 27 cases with no transition metal, which passed, and by 20 (24%) in 14 with one, which missed. Its 16 rates of abstraction are off threefold on average, which passed. Its 12 other rates are off twentyfold, and their changes between like cases by 106%, which missed. The worst are its only two of transition metals: Ti(NMe2)4 with NH3 is ten million times too slow, for no known reason, and Fe(CO)4 with H2, which changes spin, 20,000 times too fast. Its 20 activation energies are off by 7 kJ/mol (42%), which missed. In that order CCSD(T), which lacks that Ti case, is off by 6%, 16%, elevenfold, eightfold and 21%. Four more cases have no calculated rate. Nearly all the rates are of silanes and germanes, and none is of Mo, W, Ru, Rh or Ir, nor of an exchange between centres, a silylation, an addition to an oxo or a transfer of O.", "In 47 random cases with a rate, most of them small, a separate search from other random starts gave one over ten times higher in 1 (2%), by 300,000 times, and over ten times lower in 2.", "DFT refines only the potential's lowest saddle for a stage, unless that fails. "], "molecules": {"MoO2Cl2": {"spin": "singlet", "charges_e": ["Mo +0.89"], "dipole_D": 1.02, "symmetry_number": 2}, "Si2H6": {"spin": "singlet", "reacting_bonds": ["Si–Si 2.33 Å, order 0.95"], "charges_e": ["Si +0.20"], "dipole_D": 0.0, "symmetry_number": 6}, "MoO(SiH3O)(SiH3)Cl2": {"spin": "singlet", "reacting_bonds": ["Mo–Si 2.56 Å, order 0.88", "Si–O 1.67 Å, order 0.97"], "charges_e": ["Mo +0.77", "Si +0.39"], "dipole_D": 1.81, "symmetry_number": 1}}, "the_parted_bond_in_the_product": "Si–Si 4.72 Å, order 0.00", "reaction_enthalpy_at_298_K_kJ_mol": {"ωB97M-V": -70.7, "PW6B95-D3(BJ)": -62.5, "PBE0-D3(BJ)": -54.5, "r²SCAN-D4": -41.6, "CCSD(T)": -49.8, "range": "29.1 kJ/mol, 52% of their mean size", "signs": "agree"}, "of_which_zero_point_kJ_mol": 9.0, "reaction_entropy_at_298_K_J_mol_K": -151.4, "ωB97M-V_reaction_free_energy_at_1_bar_kJ_mol": {"100 °C": -13.3, "200 °C": 2.9, "300 °C": 19.1, "400 °C": 35.3}, "paths": [{"whole_spin": "singlet", "tries": 216, "path": "The lowest found. A lower one may exist.", "stages": [{"saddle_between": "the reactants' complex and the product, by descents in DFT", "imaginary_mode_cm-1": "276i", "enthalpy_over_the_free_reactants_at_298_K_kJ_mol": {"ωB97M-V": 124.9, "PW6B95-D3(BJ)": 112.8, "PBE0-D3(BJ)": 117.0, "r²SCAN-D4": 126.0, "CCSD(T)": 131.0, "range": "18.2 kJ/mol, 15% of their mean size", "signs": "agree"}, "of_which_zero_point_kJ_mol": 8.9, "entropy_at_298_K_J_mol_K": -171.8, "parting": ["Si–Si 2.63 Å, order 0.49"], "forming": ["Mo–Si 2.73 Å, order 0.55", "Si–O 2.05 Å, order 0.46"], "other_bonds_between_the_two": ["Mo–Si 2.84 Å, order 0.31"], "charge_on_the_first_reactants_atoms_e": -0.12, "structure_Å": "Mo 0.00 0.00 0.00; Cl -1.82 1.23 0.57; Cl 0.16 1.38 -1.88; O 1.19 0.20 1.22; O -0.58 -1.56 0.08; Si 2.81 -0.42 0.14; H 3.64 -0.99 -0.97; H 3.04 -1.35 1.25; H 3.26 0.98 0.22; Si 1.44 -1.31 -1.92; H 1.97 -2.65 -1.55; H 2.30 -0.58 -2.86; H 0.09 -1.51 -2.51"}]}], "rates": {"°C": [100, 200, 300, 400], "log10_rate_constant_cm3_per_molecule_and_s": {"ωB97M-V": [-32.9, -29.1, -26.6, -24.8], "PW6B95-D3(BJ)": [-31.2, -27.8, -25.5, -23.9], "PBE0-D3(BJ)": [-31.8, -28.2, -25.9, -24.2], "r²SCAN-D4": [-33.1, -29.2, -26.7, -24.9], "CCSD(T)": [-33.8, -29.8, -27.1, -25.3], "range": [2.6, 2.0, 1.6, 1.4]}, "ωB97M-V_log10_chance_per_collision": [-23.4, -19.6, -17.2, -15.4], "ωB97M-V_limited_at_300_°C_by": "a saddle", "ωB97M-V_tunnelling_factor_at_the_highest_saddle": [1.0, 1.0, 1.0, 1.0]}, "doubts": ["A single product has to lose its energy in collisions, so at a reactor's low pressure the rate can be far lower, or the product may fall apart in another way."], "run_times": ["search over shapes, conformers and spins, with the learned potential OrbMol-v2, 3 runs (5 to 13 atoms): 16 to 43 s each on 4 vCPUs (AMD EPYC, Intel Xeon).", "ωB97X-D3(BJ) relaxations and vibrations, and single points in four functionals, in PySCF, 2 runs (5 to 13 atoms): 182 to 2,289 s each on 8 vCPUs (AMD EPYC, Intel Xeon).", "ωB97X-D3(BJ) relaxations and vibrations, and single points in four functionals, in PySCF (8 atoms): 60 s on 4 vCPUs (AMD EPYC).", "search for a reaction's path, with the learned potential OrbMol-v2, 2 runs (13 atoms): 206 to 554 s each on 16 vCPUs (AMD EPYC, Intel Xeon).", "ωB97X-D3(BJ) saddle search and vibrations, and single points in four functionals, in PySCF (13 atoms): 2,106 s on 8 vCPUs (AMD EPYC).", "CCSD(T) in a triple-zeta basis, and MP2 in that and a quadruple-zeta one, in PySCF, 2 runs (13 atoms): 3,029 to 3,854 s each on 16 vCPUs (AMD EPYC).", "CCSD(T) in a triple-zeta basis, and MP2 in that and a quadruple-zeta one, in PySCF (5 atoms): 304 s on 8 vCPUs (AMD EPYC).", "CCSD(T) in a triple-zeta basis, and MP2 in that and a quadruple-zeta one, in PySCF (8 atoms): 59 s on 4 vCPUs (AMD EPYC)."]}